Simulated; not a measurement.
{"material": "Pm-3m PrMg(100) on P6₃/mmc Al₅C₃N(0001)", "family": "metals on semiconductors and insulators", "design": {"substrate": "Al5C3N", "film": "PrMg", "fit": 1}, "method": "One abrupt interface between two stoichiometric slabs in vacuum, at 0 K, with the film strained to the substrate. Indices are on the axes of each space group's standard setting. Each crystal was relaxed beforehand in r²SCAN+rVV10 in VASP. The learned potential PET-MAD ranked its faces and endings, and with D3 chose the arrangement, and but for magnetic metals and some other magnets set the film's thinning and inner displacements and each slab's far face, which DFT holds as they are. r²SCAN+rVV10 in our DFT code (PAW, 480 eV, dipole correction) relaxed up to 6 Å on each side of the interface, and the same atoms of each slab alone, for up to three pairs of endings. The values are those of the pair with the highest work of separation less the cost of its two cuts, which is the potential's less what the bare slabs gain in DFT. Band edges are those of the unstrained bulk crystals in HSE06, plus any spin–orbit shift from r²SCAN in VASP, lined up by the atoms' potentials in each slab's middle, and followed to the interface along any field there.", "check_against_measurements": {"summary": "The barriers were compared with published measurements on 249 pairs, whatever face was measured and with a pair's two barriers related by its measured gap, and were 0.45 eV off for electrons and 0.53 for holes (root mean square), with the largest misses on wide gaps. Their differences between two substrates under one metal beat predicting none, though for electrons only narrowly without the gaps of over 5 eV, but those between two metals on one substrate didn't: they were 0.44 eV off against 0.38, though 70% of those measured at 0.2 eV or more had the right sign. The works were compared with those of 62 pairs, mostly from liquid drops on ceramics or glass and then raised by 28% (the median by which the solid metals' calculated surface energies exceed their liquids' measured surface tensions), and were 0.76 J/m² too high on average, most of all on nitrides, SiC and diamond, and their differences were worse than predicting none (1.04 against 0.54 J/m²). The dipole is unchecked. Where two metals' barriers were calculated to differ by 0.65 eV or more, the measured difference was typically a third of that, so a ranking of metals is the calculation's, and may not hold in real contacts. The 25 electron barriers that were calculated at 0.6 eV or less, with 1.5 eV or more for holes, were 0.5 eV too low on average. About a fifth of the library was added after this comparison: most of its magnets, ordered alloys and semimetals, every crystal of over 24 atoms, and those with Pr, Nd or a noble gas. Eleven electron barriers with those metals, seven of them Cr's, were then 0.77 eV off, or 0.43 without Cr on BN, which was 2.2 eV too low. Three more were stopped unfinished.", "properties": {"electron barrier": {"bar": "missed, with an error in a change of substrate of 0.63 eV, against a bar of 0.40 and 1.31 for predicting no change", "least_change_taken_as_resolved": "0.65 eV"}, "hole barrier": {"bar": "missed, with an error in a change of substrate of 0.80 eV, against a bar of 0.40 and 1.71 for predicting no change", "least_change_taken_as_resolved": "0.8 eV"}}, "failed": {"a barrier's change between two metals on one substrate": "an error of 0.44 eV, against a bar of 0.40 and 0.38 for predicting no change", "work of separation": "an error in a change of 1.04 J/m², against a bar of 0.45 and 0.54 for predicting no change"}}, "known_limit": "Against measurements of liquid metals on crystals with a gap, this method's works of separation did worse than predicting no change. They are those of ideal, clean faces, and can be many times the measured ones, above all on diamond, SiC and nitrides.", "warnings": ["The 4f electrons of Pr are held in the core, as for a trivalent atom, by pslibrary's PAW files with an added f projector that was set by agreement with VASP.", "Nothing tests how far the two crystals would react in time, or whether this interface could be grown. Other faces, endings or oxygen contents can give very different values."], "substrate": {"formula": "Al5C3N", "space_group": "P6_3/mmc", "lattice_lengths_A": [3.322, 3.322, 20.757], "face": "(0001)", "cells_in_the_ending": 1, "outer_planes_before_relaxing": "AlC, Al at 2.2 Å", "on_the_relaxed_bare_face": "each element's outermost atom lies at a depth of 0.0 Å for Al, 0.2 Å for C and 8.4 Å for N", "hse06_gap_eV": 2.3, "r2scan_rvv10_gap_without_spin_orbit_coupling_eV": 1.8, "spin_orbit_coupling_included": false, "bare_ionisation_energy_eV": 4.83, "bare_electron_affinity_eV": 2.53}, "film": {"formula": "PrMg", "space_group": "Pm-3m", "lattice_lengths_A": [3.909, 3.909, 3.909], "face": "(100)", "cells_in_the_ending": 1, "outer_planes_before_relaxing": "Pr, Mg at 2.0 Å", "on_the_relaxed_bare_face": "each element's outermost atom lies at a depth of 0.0 Å for Pr and 1.8 Å for Mg", "note": "The lattice lengths are the unstrained crystal's, and the bare levels the strained film's.", "bare_work_function_eV": 2.6}, "fit": "3 cells of PrMg(100) on 5 of Al₅C₃N(0001), with [011] along [1-100], in 47.8 Å² and 108 atoms; the film is strained by +4.1% and +0.1% in the plane and −3.8% along its normal", "values": {"electron_barrier_eV": 0.26, "hole_barrier_eV": 2.04, "work_of_separation_J_per_m2": 1.15, "shortest_distance_across_A": 2.85, "interface_dipole_eV": -0.19}, "standard_errors": {}, "definitions": {"electron_barrier_eV": "The substrate's conduction edge less the Fermi level.", "hole_barrier_eV": "The Fermi level less the substrate's valence edge.", "work_of_separation_J_per_m2": "The energy to part the interface into two relaxed slabs, with the film still strained.", "shortest_distance_across_A": "The shortest distance between an atom of the substrate and one of the film.", "interface_dipole_eV": "How far joining raises the film's levels against the substrate's, from where a common vacuum level puts them."}, "search": ["the learned potential PET-MAD, with D3's dispersion, relaxed 32 placings of 4 pairs of endings, and has a work of separation of 1.32 J/m² for this one", "Al₅C₃N ends, before relaxing and in one cell of its face, in AlC, Al at 2.2 Å", "PrMg ends, before relaxing and in one cell of its face, in Pr, Mg at 2.0 Å", "the potential has no spin, and was given La in place of Pr"], "other_endings": ["in the same DFT with PrMg ending in Mg, Pr at 2.0 Å, which ranks 0.16 J/m² behind: electron barrier 0.78 eV, hole barrier 1.52 eV, dipole +0.26 eV and work of separation 1.00 J/m², with a bare work function of 3.57 eV for PrMg and Mg–C nearest across (its joined cell's furthest atom, of Mg, moved 1.05 Å)", "in the same DFT with Al₅C₃N ending in AlN, AlC at 2.1 Å, which ranks 0.37 J/m² behind: electron barrier −0.12 eV, hole barrier 2.42 eV, dipole −0.25 eV and work of separation 0.78 J/m², with a bare ionisation energy of 5.27 eV for Al₅C₃N and Pr–N nearest across (its joined cell's furthest atom, of Pr, moved 0.19 Å; less sure, for charge in r²SCAN's own bands and a negative barrier)"], "bonding": "shortest distance across 2.85 Å (Pr–C, the film's atom first); contacts within 1.17 times their covalent radii and 0.7 Å of both atoms' shortest: Pr–C 10.5 per nm² at 2.85–3.20 Å, Pr–Al 18.8 per nm² at 2.90–3.50 Å", "structure": {"cell_A": [[0.0, 5.754, 0.0], [-8.306, -2.877, 0.0], [0.0, 0.0, 44.8]], "symbols": "Al N Al C Al C Al C Al Al N Al C Al C Al C Al Al N Al C Al C Al C Al Al N Al C Al C Al C Al Al N Al C Al C Al C Al Al N Al C Al C Al C Al Al N Al C Al C Al C Al Al N Al C Al C Al C Al Al N Al C Al C Al C Al Al N Al C Al C Al C Al Mg Pr Mg Pr Mg Pr Mg Pr Mg Pr Mg Pr Mg Pr Mg Pr Mg Pr", "substrate_atoms": 90, "positions_from_the_learned_potential_A": [[-4.98, 0.96, 7.11], [-6.64, -0.0, 6.97], [-6.64, -0.0, 9.0], [-4.98, 0.96, 9.32], [-4.98, 0.96, 11.24], [-6.64, -0.0, 12.23], [-6.64, 1.92, 13.22], [-6.64, 1.92, 15.13], [-6.64, -0.0, 15.43], [-6.64, 1.92, 17.42], [-6.64, -0.0, 17.42], [-6.64, -0.0, 19.41], [-6.64, 1.92, 19.7], [-6.58, 1.91, 21.6], [-6.61, 0.0, 22.62], [-4.92, 0.96, 23.65], [-4.94, 0.85, 25.63], [-6.72, 0.04, 25.58], [-1.66, 0.96, 7.11], [-3.32, -0.0, 6.97], [-3.32, -0.0, 9.0], [-1.66, 0.96, 9.32], [-1.66, 0.96, 11.24], [-3.32, -0.0, 12.23], [-3.32, 1.92, 13.22], [-3.32, 1.92, 15.13], [-3.32, -0.0, 15.43], [-3.32, 1.92, 17.42], [-3.32, -0.0, 17.42], [-3.32, -0.0, 19.41], [-3.32, 1.92, 19.7], [-3.35, 1.96, 21.58], [-3.35, -0.0, 22.62], [-1.83, 1.0, 23.54], [-1.65, 0.99, 25.52], [-3.21, -0.1, 25.96], [-3.32, 3.83, 7.11], [-4.98, 2.87, 6.97], [-4.98, 2.87, 9.0], [-3.32, 3.83, 9.32], [-3.32, 3.84, 11.24], [-4.98, 2.88, 12.23], [-4.98, -0.96, 13.22], [-4.98, -0.96, 15.13], [-4.98, 2.88, 15.43], [-4.98, -0.96, 17.42], [-4.98, 2.88, 17.42], [-4.98, 2.88, 19.41], [-4.98, -0.96, 19.7], [-4.96, -0.91, 21.58], [-4.96, 2.87, 22.62], [-3.4, 3.84, 23.65], [-3.36, 3.73, 25.62], [-5.09, 2.77, 25.97], [-6.64, -1.92, 7.11], [-8.3, 2.87, 6.97], [-8.3, 2.87, 9.0], [-6.64, -1.92, 9.32], [-6.64, -1.92, 11.24], [0.0, 0.0, 12.23], [-0.0, 1.92, 13.22], [-0.0, 1.92, 15.13], [0.0, 0.0, 15.43], [-0.0, 1.92, 17.42], [0.0, 0.0, 17.42], [0.0, 0.0, 19.41], [-0.0, 1.92, 19.7], [-8.3, -1.02, 21.6], [-0.0, 0.02, 22.73], [-6.47, -1.87, 23.55], [-6.66, -1.9, 25.52], [-8.31, -2.79, 25.07], [-8.3, 0.96, 7.11], [-1.66, 2.87, 6.97], [-1.66, 2.87, 9.0], [-8.3, 0.96, 9.32], [-8.31, 0.96, 11.24], [-1.66, 2.88, 12.23], [-1.66, 4.8, 13.22], [-1.66, 4.8, 15.13], [-1.66, 2.88, 15.43], [-1.66, 4.8, 17.42], [-1.66, 2.88, 17.42], [-1.66, 2.88, 19.41], [-1.66, 4.8, 19.7], [-1.72, 4.79, 21.6], [-1.7, 2.88, 22.63], [-8.3, 0.9, 23.44], [-8.3, 1.07, 25.36], [-1.59, 2.92, 25.54], [-8.27, -0.57, 37.83], [-8.28, 2.31, 35.86], [-8.28, -0.57, 33.9], [-8.28, 2.32, 31.97], [-8.28, -0.52, 29.94], [-8.27, 2.33, 27.88], [-5.5, 2.3, 37.83], [-5.51, -0.57, 35.86], [-5.51, 2.31, 33.9], [-5.5, -0.59, 31.98], [-5.59, 2.27, 29.98], [-5.39, -0.62, 28.11], [-2.74, -0.57, 37.83], [-2.74, 2.31, 35.86], [-2.74, -0.57, 33.9], [-2.75, 2.3, 31.98], [-2.66, -0.59, 29.97], [-2.87, 2.26, 28.1]], "relaxed_positions_A": [[-4.98, 0.96, 7.11], [-6.64, -0.0, 6.97], [-6.64, -0.0, 9.0], [-4.98, 0.96, 9.32], [-4.98, 0.96, 11.24], [-6.64, 0.0, 12.23], [-6.64, 1.92, 13.22], [-6.64, 1.92, 15.13], [-6.64, 0.0, 15.43], [-6.64, 1.92, 17.42], [-6.64, 0.0, 17.42], [-6.64, 0.0, 19.41], [-6.64, 1.92, 19.7], [-6.61, 1.93, 21.62], [-6.62, 0.01, 22.59], [-4.95, 0.95, 23.68], [-4.96, 0.88, 25.62], [-6.73, 0.06, 25.77], [-1.66, 0.96, 7.11], [-3.32, -0.0, 6.97], [-3.32, -0.0, 9.0], [-1.66, 0.96, 9.32], [-1.66, 0.96, 11.24], [-3.32, 0.0, 12.23], [-3.32, 1.92, 13.22], [-3.32, 1.92, 15.13], [-3.32, 0.0, 15.43], [-3.32, 1.92, 17.42], [-3.32, 0.0, 17.42], [-3.32, 0.0, 19.41], [-3.32, 1.92, 19.7], [-3.34, 1.95, 21.6], [-3.34, 0.0, 22.61], [-1.8, 1.02, 23.59], [-1.67, 1.01, 25.54], [-3.25, -0.08, 25.97], [-3.32, 3.83, 7.11], [-4.98, 2.87, 6.97], [-4.98, 2.87, 9.0], [-3.32, 3.83, 9.32], [-3.32, 3.84, 11.24], [-4.98, 2.88, 12.23], [-4.98, -0.96, 13.22], [-4.98, -0.96, 15.13], [-4.98, 2.88, 15.43], [-4.98, -0.96, 17.42], [-4.98, 2.88, 17.42], [-4.98, 2.88, 19.41], [-4.98, -0.96, 19.7], [-4.96, -0.92, 21.6], [-4.97, 2.88, 22.61], [-3.36, 3.83, 23.68], [-3.35, 3.76, 25.62], [-5.05, 2.8, 25.98], [-6.64, -1.92, 7.11], [-8.3, 2.87, 6.97], [-8.3, 2.87, 9.0], [-6.64, -1.92, 9.32], [-6.64, -1.92, 11.24], [0.0, 0.0, 12.23], [0.0, 1.92, 13.22], [0.0, 1.92, 15.13], [0.0, 0.0, 15.43], [0.0, 1.92, 17.42], [0.0, 0.0, 17.42], [0.0, 0.0, 19.41], [0.0, 1.92, 19.7], [-8.3, -1.0, 21.62], [0.0, 0.02, 22.66], [-6.51, -1.86, 23.6], [-6.63, -1.87, 25.54], [-8.31, -2.76, 25.28], [-8.3, 0.96, 7.11], [-1.66, 2.87, 6.97], [-1.66, 2.87, 9.0], [-8.3, 0.96, 9.32], [-8.31, 0.96, 11.24], [-1.66, 2.88, 12.23], [-1.66, 4.8, 13.22], [-1.66, 4.8, 15.13], [-1.66, 2.88, 15.43], [-1.66, 4.8, 17.42], [-1.66, 2.88, 17.42], [-1.66, 2.88, 19.41], [-1.66, 4.8, 19.7], [-1.7, 4.8, 21.62], [-1.68, 2.88, 22.59], [-8.3, 0.93, 23.51], [-8.31, 1.08, 25.42], [-1.58, 2.94, 25.74], [-8.28, -0.64, 37.75], [-8.29, 2.24, 35.78], [-8.29, -0.64, 33.83], [-8.29, 2.24, 31.96], [-8.29, -0.63, 30.02], [-8.29, 2.15, 28.05], [-5.51, 2.23, 37.75], [-5.52, -0.64, 35.78], [-5.52, 2.24, 33.83], [-5.49, -0.64, 31.94], [-5.61, 2.21, 30.08], [-5.39, -0.71, 28.25], [-2.75, -0.64, 37.75], [-2.75, 2.24, 35.78], [-2.75, -0.64, 33.83], [-2.78, 2.23, 31.93], [-2.67, -0.66, 30.08], [-2.89, 2.18, 28.25]], "largest_force_eV_per_A": 0.077}, "run_times": ["structure search with the learned potential PET-MAD and D3 (108 atoms): 193 s on 16 vCPUs (AMD EPYC).", "r²SCAN+rVV10 potentials and edges of a bulk crystal in our DFT code (18 atoms): 10 s on 16 vCPUs (AMD EPYC).", "HSE06 band edges of a bulk crystal in our DFT code (18 atoms): 8 s on 16 vCPUs (AMD EPYC).", "r²SCAN+rVV10 relaxation of a slab in our DFT code, 6 runs (18 to 108 atoms): 31 to 617 s each on 16 vCPUs (Intel Xeon).", "r²SCAN+rVV10 single point of a slab in our DFT code, 5 runs (18 to 108 atoms): 21 to 220 s each on 16 vCPUs (Intel Xeon).", "r²SCAN+rVV10 relaxation of a slab in our DFT code (108 atoms): 1,276 s on 16 vCPUs (Intel Xeon).", "r²SCAN+rVV10 single point of a slab in our DFT code, 2 runs (18 to 108 atoms): 74 to 576 s each on 16 vCPUs (Intel Xeon)."]}